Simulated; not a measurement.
{"formula": "Zr3CoGa5", "space_group": "P-62m", "property": "plasma frequency and Fermi velocity", "method": {"name": "r²SCAN", "program": "The DFT code and BoltzTraP2 26.3.1", "known_error": "In our tests on 28 metals, its plasma frequencies missed the measured ones by 13% in the median and were mostly too high, most of all in the magnets Fe and FeSn, at 1.7 and 2.6 times the measured."}, "notes": ["BoltzTraP2 interpolated the bands from 126 irreducible k-points. The sums over the Fermi surface are at 300 K, without spin–orbit coupling. The plasma frequency is Drude's, unscreened. All electrons are taken to have one mean free path λ, which isn't calculated. Correlations that make electrons heavier are left out."], "structure": {"cell": {"a": 6.604, "c": 3.961}, "sites": [["Zr", "3f", 0.3964, 0, 0], ["Co", "1a", 0, 0, 0], ["Ga", "2d", "1/3", "2/3", 0.5], ["Ga", "3g", 0.76, 0, 0.5]], "relaxed_in": "r²SCAN", "starting_structure": "a guess, made by putting other elements into another crystal's structure, and relaxing or resizing it with learned potentials"}, "values": {"plasma_frequency_eV": 3.16, "rms_fermi_velocity_1e5_m_per_s": 4.24, "resistivity_times_mean_free_path_1e-16_ohm_m2": 21.2, "lowest_plasma_frequency_eV": 2.92, "highest_plasma_frequency_eV": 3.6, "resistivity_times_mean_free_path_along_best_axis_1e-16_ohm_m2": 14.9, "resistivity_times_mean_free_path_along_worst_axis_1e-16_ohm_m2": 26.9}, "ground_state": {"method": "r²SCAN", "program": "dft", "energy_above_hull_meV_per_atom": 0, "magnetic_order": "none"}, "notes_on_the_results": {"notes": ["The plasma frequency is 2.92 eV in the ab plane and 3.60 along c, with a root mean square of 3.16. On their own k-mesh, these sums have 0.36 states per eV and atom at the Fermi level.", "The resistivity times λ is 26.9 × 10⁻¹⁶ Ω m² in the ab plane and 14.9 along c, with a harmonic mean of 21.2."]}, "run_times": {"this_property": ["r²SCAN single point with band energies, 2 runs (9 atoms, 360 k-points): 16 s (bands at 56 k-points) and 32 s (bands at 126 k-points) on 4 vCPUs (AMD EPYC).", "r²SCAN single point with band energies (9 atoms, 360 k-points, bands at 320 k-points): 22 s on 16 vCPUs (AMD EPYC).", "BoltzTraP2, band interpolation and Boltzmann transport, 2 runs (9 atoms, 3 bands): 4 s (56 irreducible k-points) and 4 s (126 irreducible k-points) on 4 vCPUs (AMD EPYC).", "Together these used 9.6 vCPU-minutes."]}}